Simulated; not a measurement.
{"formula": "Sr2SnSe4", "space_group": "P2_1/c", "property": "effective masses", "method": {"name": "r²SCAN+rVV10 without spin–orbit coupling or phonons, as the bare bands' conductivity masses, averaged over each edge's carriers at 300 K", "program": "The DFT code and BoltzTraP2 26.3.1", "known_error": "In our tests against HSE06 with spin–orbit coupling, r²SCAN's mean masses were 8% off for the electrons of 12 semiconductors and 13% off for the holes of nine, which were mostly too light."}, "notes": ["A carrier's mass is the harmonic mean over directions.", "The distance to the next band is the least at one k-point, among the states within 0.1 eV of the edge.", "A density-of-states mass gives the effective density of states at 300 K, and can lie under the conductivity mass where a band isn't parabolic.", "Spin–orbit coupling on its heavy atoms can change the masses markedly.", "The remaining notes are on the crystal's structure and ground state.", "The gap in r²SCAN+rVV10 is typically 20 to 30% too narrow, by our tests."], "structure": {"cell": {"a": 8.065, "b": 9.299, "c": 11.871, "beta": 112.27}, "sites": [["Sr", "4e", 0.045, 0.1614, 0.3484], ["Sr", "4e", 0.4204, 0.1342, 0.1696], ["Sn", "4e", 0.2915, 0.6821, 0.9849], ["Se", "4e", 0.0397, 0.6432, 0.4412], ["Se", "4e", 0.2497, 0.6103, 0.7709], ["Se", "4e", 0.2568, 0.0212, 0.6156], ["Se", "4e", 0.4161, 0.1824, 0.9042]], "relaxed_in": "r²SCAN+rVV10", "starting_structure": "a guess, made by putting other elements into another crystal's structure, and relaxing or resizing it with learned potentials"}, "values": {"electron_mass_mₑ": 0.33, "electron_masses_by_direction_mₑ": {"at 7° from [101]": 0.23, "along b": 0.31, "at 16° from [10−1]": 0.59}, "electron_density_of_states_mass_mₑ": 0.32, "effective_density_of_conduction_states_at_300_K_per_cm3": 4.6e+18, "conduction_bottom_at": "Γ", "distance_to_the_next_conduction_band_eV": 0.1, "hole_mass_mₑ": 1.9, "hole_masses_by_direction_mₑ": {"at 10° from the normal to the ab plane": 1.3, "along b": 1.8, "at 10° from a": 3.5}, "hole_density_of_states_mass_mₑ": 1.5, "effective_density_of_valence_states_at_300_K_per_cm3": 4.8e+19, "valence_top_at": "Γ", "distance_to_the_next_valence_band_eV": 0.07}, "ground_state": {"method": "r²SCAN+rVV10", "program": "dft", "energy_above_hull_meV_per_atom": 37, "magnetic_order": "none"}, "notes_on_the_results": {"notes": ["The remaining notes are on the crystal's structure and ground state.", "Another structure of this formula, one built by analogy with a form of Sr₂GeSe₄, in space group Ama2, lies 24 meV per atom below the crystal."]}, "run_times": {"this_property": ["r²SCAN+rVV10 single point with band energies, 6 runs (28 atoms, 12 k-points): from 41 s (bands at 26 k-points) to 3.9 min (bands at 259 k-points) on 16 vCPUs, summing to 13 min.", "BoltzTraP2, band interpolation and Boltzmann transport (28 atoms, 5 bands, 544 irreducible k-points): 9 s on 4 vCPUs (AMD EPYC).", "Together these used 3.5 vCPU-hours."]}}